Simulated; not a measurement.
{"formula": "Fr2NaTlI6", "space_group": "Fm-3m", "property": "Bader charges", "method": {"name": "r²SCAN+rVV10, with Bader's analysis of the density", "program": "our DFT code", "known_error": "In our tests on over 100 crystals, our DFT code's and VASP's mean charges of an element differed by 0.01 e in the median, and by about 0.3 e at most, in perchlorates, where our DFT code's match a calculation with all the electrons."}, "notes": ["A Bader charge is not an oxidation state: in a salt it's usually smaller, and in an alloy it also counts how the atoms share the space.", "Our own script averages the atoms' charges, and gives any maximum of the density on a bond between two like atoms of a non-metal or metalloid to those atoms.", "The values leave out spin–orbit coupling.", "The remaining notes are on the crystal's structure and ground state.", "Nearly all the compounds of Fr from which the hull is built are copies of like elements' compounds, so a missing competing phase is likelier than usual.", "The ground state's two gaps alone don't show whether spin–orbit coupling has inverted the bands."], "caution": "The crystal's structure or ground state is in some doubt; see the notes after the results.", "structure": {"cell": {"a": 12.094}, "sites": [["Fr", "8c", 0.25, 0.25, 0.25], ["Na", "4a", 0, 0, 0], ["Tl", "4b", 0.5, 0.5, 0.5], ["I", "24e", 0.2542, 0, 0]], "relaxed_in": "r²SCAN+rVV10", "starting_structure": "a guess, made by putting other elements into another crystal's structure, with its cell estimated from like compounds, by learned potentials and a fit to DFT's volumes"}, "values": {"mean_charges_e": {"Fr": 0.86, "Na": 0.85, "Tl": 0.89, "I": -0.58}, "mean_basin_volumes_Å3": {"Fr": 48.0, "Na": 9.5, "Tl": 21.4, "I": 52.4}}, "ground_state": {"method": "r²SCAN+rVV10", "program": "our DFT code", "energy_above_hull_meV_per_atom": 43, "magnetic_order": "none"}, "notes_on_the_results": {"notes": ["The remaining notes are on the crystal's structure and ground state.", "In r²SCAN+rVV10, a gap as narrow as this crystal's is often half the real one, or less."]}, "run_times": {"this_property": ["Our DFT code, r²SCAN+rVV10 single point with Bader charges (10 atoms, 5×5×5 k-mesh): 72 s on 4 vCPUs (Intel Xeon)."]}}